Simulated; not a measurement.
{"series": "Adsorption of the chlorosilanes on amorphous Al₂O₃ with 7.2 OH per nm², beyond DFT", "what_changes": "the number of Cl", "about": "These values are gathered from the members' own records, and the series may have further members that aren't given here. A pair of members is compared in the methods that have both. The methods disagree on it if two put it in opposite orders, each by more than any stated margin, and it's otherwise too close to tell if one is within that margin. Signs are counted likewise. A percentage is null where the mean size is within the margin. Agreement between methods doesn't show that they're right.", "quantities": [{"quantity": "adsorption energy, in eV", "methods_and_checks": ["Plane-wave PAW DFT, with one adsorbate in a periodic slab's cell. A learned potential proposed the poses, r²SCAN+rVV10 relaxed the best, and the other functionals took its lowest structure, which they relaxed again on metals and left as it was elsewhere, so another form may be lower in them. Each value is for the lowest structure found in which the adsorbate stays whole, counted from the clean slab and the free adsorbate, and is negative for binding. A member that reacted in every start, or in effect in its lowest structure, is missing. Reactions weren't searched for and no barrier was calculated, so a member with no remark on a lower product may be only metastable too. Members can also differ in their cell, as each one's coverage shows, and unlike surfaces in their slab's thickness and in how fully they're ended. The methods beyond DFT are single points on r²SCAN+rVV10's structures. The RPA takes the whole slab and PBEsol's orbitals, and rSE adds renormalised single excitations. A CCSD(T)-corrected value is RPA+rSE's on the slab, or failing that r²SCAN+rVV10's, plus CCSD(T)'s difference from it on a capped cluster."], "members": [{"member": "SiH4", "note": "0.9 per nm²; no bond to the surface, with 1 O–H bond of the slab opened; counted from a metastable form of the clean slab; in r²SCAN+rVV10 its class is unchecked against measurements; in RPA+rSE its class is unchecked against measurements", "RPA+rSE": -0.43, "RPA": -0.3, "r²SCAN+rVV10": -0.46, "rev-vdW-DF2": -0.36, "RPBE-D3": -0.39, "HSE06-D3": -0.53, "ωB97M-V": -0.51}, {"member": "SiH2Cl2", "note": "0.9 per nm²; Si bonded to the surface's O at 1.87 Å, hydrogen-bonded, with 1 O–H bond of the slab opened; counted from a metastable form of the clean slab; in r²SCAN+rVV10 its class is unchecked against measurements; in RPA+rSE its class is unchecked against measurements", "RPA+rSE": -1.02, "RPA": -0.77, "r²SCAN+rVV10": -1.12, "rev-vdW-DF2": -0.94, "RPBE-D3": -0.93, "HSE06-D3": -1.24, "ωB97M-V": -1.15}, {"member": "SiCl4", "note": "0.9 per nm²; Si bonded to the surface's O at 1.73 Å, hydrogen-bonded, with 1 O–H bond of the slab opened, reaching below the outermost atoms; counted from a metastable form of the clean slab; in r²SCAN+rVV10 its class is unchecked against measurements; in RPA+rSE its class is unchecked against measurements", "RPA+rSE": -0.77, "RPA": -0.56, "r²SCAN+rVV10": -0.85, "rev-vdW-DF2": -0.63, "RPBE-D3": -0.49, "HSE06-D3": -0.99, "ωB97M-V": -0.95}], "agreement": {"margin": 0.05, "all methods": {"on_each_member's_sign": {"agree": 3, "disagree": 0}, "on_each_pair's_order": {"agree": 3, "disagree": 0}}, "RPA against RPA+rSE": {"on_each_member's_sign": {"agree": 3, "disagree": 0}, "on_each_pair's_order": {"agree": 3, "disagree": 0}, "mean_difference": 0.197, "mean_absolute_difference_as_percent_of_the_mean_size": 26.6, "mean_absolute_difference_in_changes_between_members_as_percent_of_their_mean_size": 20.3}, "r²SCAN+rVV10 against RPA+rSE": {"on_each_member's_sign": {"agree": 3, "disagree": 0}, "on_each_pair's_order": {"agree": 3, "disagree": 0}, "mean_difference": -0.07, "mean_absolute_difference_as_percent_of_the_mean_size": 9.5, "mean_absolute_difference_in_changes_between_members_as_percent_of_their_mean_size": 11.9}, "rev-vdW-DF2 against RPA+rSE": {"on_each_member's_sign": {"agree": 3, "disagree": 0}, "on_each_pair's_order": {"agree": 3, "disagree": 0}, "mean_difference": 0.0967, "mean_absolute_difference_as_percent_of_the_mean_size": 13.1, "mean_absolute_difference_in_changes_between_members_as_percent_of_their_mean_size": 11.9}, "RPBE-D3 against RPA+rSE": {"on_each_member's_sign": {"agree": 3, "disagree": 0}, "on_each_pair's_order": {"agree": 3, "disagree": 0}, "mean_difference": 0.137, "mean_absolute_difference_as_percent_of_the_mean_size": 18.5, "mean_absolute_difference_in_changes_between_members_as_percent_of_their_mean_size": 40.7}, "HSE06-D3 against RPA+rSE": {"on_each_member's_sign": {"agree": 3, "disagree": 0}, "on_each_pair's_order": {"agree": 3, "disagree": 0}, "mean_difference": -0.18, "mean_absolute_difference_as_percent_of_the_mean_size": 24.3, "mean_absolute_difference_in_changes_between_members_as_percent_of_their_mean_size": 20.3}, "ωB97M-V against RPA+rSE": {"on_each_member's_sign": {"agree": 3, "disagree": 0}, "on_each_pair's_order": {"agree": 3, "disagree": 0}, "mean_difference": -0.13, "mean_absolute_difference_as_percent_of_the_mean_size": 17.6, "mean_absolute_difference_in_changes_between_members_as_percent_of_their_mean_size": 16.9}}}]}